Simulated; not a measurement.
{"title": "Ordered monolayers of R–NH₂ (R = dodecyl) on bare Ag(111)", "method": "Plane-wave PAW DFT in VASP 6.6.1, at 0 K with no vibrations. rev-vdW-DF2 relaxed the structures, and r²SCAN+rVV10, optB88-vdW and BEEF-vdW are single points on those. The three vdW-DFs use VASP's recommended PAW datasets at 500 eV, and r²SCAN+rVV10 harder ones at 600 eV. The single points have real-space projectors, a dipole correction and on a metal a finer mesh of k-points than the relaxations. Smearing is Gaussian, of 0.15 eV on a metal and otherwise 0.03, and energies are extrapolated to none. At each density, rigid molecules with extended chains were packed from random starts, the learned potential PET-MAD-S with D3 relaxed and varied the best of those, and DFT relaxed the lowest few. The free molecule is the lowest of up to four conformers, with its chain extended.", "known_errors": "This kind of calculation missed our marks against measured monolayers, each of which was compared at its measured density, or else at the one with the lowest energy per molecule. For 33 layers the change of work function was off by 0.5 to 0.6 eV (69 to 87%, by the functional), mostly too negative, which is about as poor as guessing one value. Only 8 of those were measured from a clean face, and there rev-vdW-DF2 was off by 0.4 eV (56%). The tilts of 22 were off by 23° (109%), mostly too large. The thicknesses of 13 were off by 18%, and the densities of 18 by 19%, both mostly too small. The energies are unchecked. A second, harder search of 55 random layers found a packing over 0.1 eV lower for 3 of them, by up to 0.3 eV (16%). It moved their changes of work function, which depend strongly on the packing, by about 0.14 eV (12%) on average, and by up to 1.6 eV. Finer k-points moved 16 layers' energies by at most 0.02 eV (0.3% on average). The layer is a perfect crystal with at most three molecules in its cell, on a flat face. So small a cell can space the heads unevenly, which overstates a layer's crowding. A real layer has disordered chains, domains and pinholes, and may rebuild the face, as thiolates do on Cu, Ag and Au by binding adatoms. The search started from the stated form of the head, with acidic protons free to move, so another form may be lower. No barrier to forming the layer, or to its falling apart, was calculated. The energies leave out the entropy that a gas loses on binding, and any solvent, so they don't by themselves say which density forms. ", "face": {"name": "bare Ag(111)", "made": "The slab was cut from the bulk crystal, with 4 atomic layers. The lowest 2 are held at the bulk's places. It keeps the lattice constants of r²SCAN+rVV10, and was relaxed again in each layer's own cell."}, "molecule": {"formula": "C₁₂H₂₇N", "smiles": "NCCCCCCCCCCCC", "R": "dodecyl"}, "equation": "R–NH₂ → RNH₂*", "notation": "* marks what is on the face, and a negative energy is downhill from the clean face and the gas. A tilt is from the face's normal, and the thickness runs from the clean face's highest atom to each molecule's highest, both other than H, and is averaged over the cell's molecules. The change of work function is that of the vacuum level over the face, against that under the slab.", "layers": [{"molecules_per_nm²": 5.56, "area_per_molecule_Å²": 18.0, "molecules_in_the_cell": 2, "k_points": "6×9", "energy_of_the_equation_per_molecule_eV": {"rev-vdW-DF2": -1.49, "r²SCAN+rVV10": -1.58, "optB88-vdW": -1.95, "BEEF-vdW": -1.04}, "energy_per_area_in_rev-vdW-DF2_eV_per_nm²": -8.3, "change_of_work_function_eV": {"rev-vdW-DF2": -1.77, "r²SCAN+rVV10": -1.75, "optB88-vdW": -1.77, "BEEF-vdW": -1.67}, "work_function_of_the_clean_slab_eV": {"rev-vdW-DF2": 4.77, "r²SCAN+rVV10": 4.53, "optB88-vdW": 4.79, "BEEF-vdW": 4.65}, "tilt_of_each_tail_degrees": [20, 19], "thickness_Å": 17.2, "gauche_bonds_within_the_cell's_tails": 0, "each_molecule's_bonds_to_the_face_Å": ["N–Ag 2.40", "none"], "packings_relaxed_with_the_potential": 80, "DFT's_other_packings_above_it_eV_per_molecule": [0.04, 0.1], "notes_on_the_results": {"doubts": ["Not every molecule has a bond to the face, going by distances."]}}, {"molecules_per_nm²": 4.63, "area_per_molecule_Å²": 21.6, "molecules_in_the_cell": 1, "k_points": "10×10", "energy_of_the_equation_per_molecule_eV": {"rev-vdW-DF2": -1.37, "r²SCAN+rVV10": -1.48, "optB88-vdW": -1.82, "BEEF-vdW": -0.92}, "energy_per_area_in_rev-vdW-DF2_eV_per_nm²": -6.3, "change_of_work_function_eV": {"rev-vdW-DF2": -2.45, "r²SCAN+rVV10": -2.47, "optB88-vdW": -2.49, "BEEF-vdW": -2.36}, "work_function_of_the_clean_slab_eV": {"rev-vdW-DF2": 4.77, "r²SCAN+rVV10": 4.53, "optB88-vdW": 4.8, "BEEF-vdW": 4.65}, "tilt_of_each_tail_degrees": [37], "thickness_Å": 14.8, "gauche_bonds_within_the_cell's_tails": 0, "each_molecule's_bonds_to_the_face_Å": ["N–Ag 2.52"], "packings_relaxed_with_the_potential": 59, "DFT's_other_packings_above_it_eV_per_molecule": [0.0, 0.06]}, {"molecules_per_nm²": 3.97, "area_per_molecule_Å²": 25.2, "molecules_in_the_cell": 2, "k_points": "4×9", "energy_of_the_equation_per_molecule_eV": {"rev-vdW-DF2": -1.4, "r²SCAN+rVV10": -1.53, "optB88-vdW": -1.85, "BEEF-vdW": -0.88}, "energy_per_area_in_rev-vdW-DF2_eV_per_nm²": -5.6, "change_of_work_function_eV": {"rev-vdW-DF2": -2.15, "r²SCAN+rVV10": -2.14, "optB88-vdW": -2.15, "BEEF-vdW": -2.06}, "work_function_of_the_clean_slab_eV": {"rev-vdW-DF2": 4.8, "r²SCAN+rVV10": 4.55, "optB88-vdW": 4.81, "BEEF-vdW": 4.67}, "tilt_of_each_tail_degrees": [48, 48], "thickness_Å": 12.6, "gauche_bonds_within_the_cell's_tails": 0, "each_molecule's_bonds_to_the_face_Å": ["N–Ag 2.46", "N–Ag 2.49"], "packings_relaxed_with_the_potential": 80, "DFT's_other_packings_above_it_eV_per_molecule": [0.01, 0.07]}], "between_the_densities": {"molecules_per_nm²_with_the_lowest_energy_per_molecule": {"rev-vdW-DF2": 5.56, "r²SCAN+rVV10": 5.56, "optB88-vdW": 5.56, "BEEF-vdW": 5.56}, "one_density_is_within_0.05_eV_of_the_lowest_in_every_method": true, "energy_of_each_added_molecule_eV": {"from 3.97 to 4.63 per nm²": {"rev-vdW-DF2": -1.2, "r²SCAN+rVV10": -1.2, "optB88-vdW": -1.6, "BEEF-vdW": -1.1}, "from 4.63 to 5.56 per nm²": {"rev-vdW-DF2": -2.1, "r²SCAN+rVV10": -2.1, "optB88-vdW": -2.6, "BEEF-vdW": -1.6}}, "note": "An added molecule's energy is a small difference between two layers, which magnifies their errors several times."}, "structure_of_one_layer": {"molecules_per_nm²": 4.63, "cell_Å": [[-4.324, 2.496, 0.0], [0.0, -4.993, 0.0], [0.0, 0.0, 42.0]], "atoms_Å": ["Ag -1.44 -0.83 1.00 held", "Ag 0.00 -1.66 3.35 held", "Ag -2.87 -0.00 5.73", "Ag -1.46 -0.81 8.16", "Ag -2.88 1.66 1.00 held", "Ag -1.44 0.83 3.35 held", "Ag -0.02 -0.00 5.73", "Ag -2.89 1.67 8.05", "Ag 0.00 -3.33 1.00 held", "Ag -2.88 -1.66 3.35 held", "Ag -1.44 -2.47 5.73", "Ag -0.00 -3.32 8.06", "N -1.15 -1.01 10.65", "C -2.06 -1.91 11.36", "C -1.61 -2.37 12.74", "C -2.59 -3.34 13.40", "C -2.12 -3.84 14.77", "C -3.11 -4.80 15.43", "C -2.64 -5.31 16.79", "C -3.63 -6.27 17.46", "C -3.16 -6.78 18.82", "C -4.15 -7.73 19.48", "C -3.70 -8.23 20.85", "C -4.70 -9.18 21.51", "C -4.25 -9.67 22.88", "H -0.20 -1.42 10.58", "H -1.06 -0.10 11.10", "H -3.05 -1.41 11.42", "H -2.22 -2.79 10.70", "H -0.61 -2.86 12.65", "H -1.45 -1.49 13.40", "H -3.58 -2.85 13.50", "H -2.75 -4.21 12.73", "H -1.14 -4.34 14.66", "H -1.95 -2.97 15.44", "H -3.29 -5.66 14.76", "H -4.09 -4.30 15.54", "H -2.46 -4.45 17.46", "H -1.66 -5.81 16.68", "H -4.60 -5.76 17.57", "H -3.82 -7.13 16.79", "H -2.97 -5.92 19.49", "H -2.18 -7.29 18.70", "H -5.13 -7.22 19.59", "H -4.33 -8.59 18.81", "H -3.52 -7.37 21.52", "H -2.72 -8.75 20.75", "H -5.68 -8.67 21.60", "H -4.87 -10.05 20.84", "H -4.11 -8.83 23.58", "H -4.98 -10.36 23.33", "H -3.29 -10.20 22.82"]}, "run_times": ["rev-vdW-DF2 relaxation of a molecule in VASP, with the learned potential PET-MAD-S choosing the steps, 2 runs (40 atoms): 335 to 375 s each on 32 vCPUs (AMD EPYC).", "single points of a molecule in VASP, in rev-vdW-DF2, optB88-vdW, BEEF-vdW (40 atoms): 439 s on 32 vCPUs (AMD EPYC).", "single points of a molecule in VASP, in r²SCAN+rVV10 (40 atoms): 391 s on 32 vCPUs (AMD EPYC).", "search over packings with the learned potential PET-MAD-S and D3, 2 runs (100 to 108 atoms): 565 to 587 s each on 32 vCPUs (AMD EPYC).", "rev-vdW-DF2 relaxation in VASP, with the learned potential PET-MAD-S choosing the steps, 10 runs (52 to 108 atoms): 773 to 7,194 s each on 32 vCPUs (AMD EPYC, Intel Xeon).", "rev-vdW-DF2 relaxation in VASP, with the learned potential PET-MAD-S choosing the steps, 7 runs (12 to 28 atoms): 368 to 2,210 s each on 16 vCPUs (AMD EPYC, Intel Xeon).", "single points in VASP, in rev-vdW-DF2, optB88-vdW, BEEF-vdW, 4 runs (52 to 108 atoms): 884 to 2,726 s each on 32 vCPUs (AMD EPYC).", "single points in VASP, in r²SCAN+rVV10, 6 runs (12 to 108 atoms): 1,378 to 5,859 s each on 32 vCPUs (AMD EPYC, Intel Xeon).", "single points in VASP, in rev-vdW-DF2, with spin, 3 runs (52 to 108 atoms): 503 to 877 s each on 32 vCPUs (AMD EPYC).", "single points in VASP, in rev-vdW-DF2, optB88-vdW, BEEF-vdW, 4 runs (12 to 28 atoms): 1,936 to 2,822 s each on 16 vCPUs (AMD EPYC, Intel Xeon).", "search over packings with the learned potential PET-MAD-S and D3 (52 atoms): 325 s on 16 vCPUs (AMD EPYC)."]}